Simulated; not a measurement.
{"series": "Thermal ALD from Ru(Me-amd)2(CO)2 and Al(CH3)2Cl and then H2", "what_changes": "the film or its face", "about": "These values are gathered from the members' own records, and the series may have further members that aren't given here. A pair of members is compared in the methods that have both. The methods disagree on it if two put it in opposite orders, each by more than any stated margin, and it's otherwise too close to tell if one is within that margin. Signs are counted likewise. A percentage is null where the mean size is within the margin. Agreement between methods doesn't show that they're right.", "quantities": [{"quantity": "the lowest temperature at which one dose of the precursor by itself leaves a C atom a nm² in broken ligands, in K", "methods_and_checks": ["Our own mean-field simulations of thermal ALD on one face of the film, every 25 °C from 50 to 650 °C, with rate constants from plane-wave DFT: rev-vdW-DF2's structures and vibrations, and each functional's single points. Doses are 10 Pa of the precursor for 2 s and 100 Pa of each co-reactant for 10 s. optB88-vdW is close kin to rev-vdW-DF2, and RPBE has no dispersion, which can give a molecule a false barrier to landing. The model has only the film's own surface and buries free carbon only where a quantity says so, so it can miss the decomposition that ends a real window. It assumes that by-products never return, so that an uphill cycle can run, that a dose of Si or B limits itself, and that just one layer of a compound film can react in a cycle, and mixes freely. It also assumes that H and a co-reactant's own species don't crowd the precursor's, though in DFT's layers they do. Many windows rest on that, so a note gives rev-vdW-DF2's value with shared crowding where it differs. Each cycle has its own list of steps, whose choice can change a carbon-bearing precursor's growth hundreds of times, and decide whether there is any. A full layer can jam, since a step's products need their whole size in it, which can give a false lack of growth. Growth can be very sensitive to those sizes: making one residue 7% smaller cut one cycle's a hundredfold, and giving fragments that differ only in H their own sizes, in place of one, moved some onsets by over 200 K, in several functionals alike. Growth counts as the film's where it's near its composition, the precursor doesn't go on depositing with its residues, and no one foreign solid stays favoured, with over one atom a nm² of its foreign elements on the face, through all the doses (in unlimited growth, the precursor's) of the last cycle, or of most of the last ones where they swing. One usually is after some dose, so a real film may be impure. Growth doesn't count as self-limited where a longer dose of the precursor, or of a co-reactant with Al or Zn, was found to raise the deposit steeply, to several layers. All four functionals put every checked deposition from a halide, a carbonyl or RuO4 too far uphill, by about half of its enthalpy's mean size, so a lack of growth, or etching, may be false even where they agree. This model missed our pass mark against published processes (70% of each outcome right, and temperatures within 50 K, better than guessing their median and 75% in order). So did an earlier version, whose cases guided its changes. It ran at its own doses, on flat faces, and is fitted to no case, but wasn't built blind to any. Growth counted, self-limited or not, at any temperature that the paper tried, unless one foreign solid stayed favoured. The figures are rev-vdW-DF2's. Its new cases are too few for a pass. Of 6 processes that grew the metal, it grew it in 3, but all of those are just old cases with one more dose. In 6 that grew an oxide or a nitride, it grew no metal, but nothing else either. For 7 precursors, its temperatures of decomposition were a mean 219 K from the published ones (42% of the absolute temperature; +162 K with its sign), or 120 K (23%; +40 K) if their carbon can become graphite, against 85 K for guessing their median. Many of the published ones are only upper bounds, and one is disputed. On the old cases, which are no test of the changes, it grew the metal in 19 of the 24 that did (RPBE in 4, and rev-vdW-DF2 in 2 if every adsorbate crowds every other), and wrongly in 3 of the 11 that didn't. It was off by 78 K (16%; +58 K) in 18 lowest reported temperatures of growth, against 47 K for guessing, and by 267 K (50%; +255 K) in 8 of decomposition, or 126 K (24%; +37 K) with graphite, against 86 K. Temperatures outside 50 to 650 °C count as those ends, and without graphite 9 of the 15 precursors didn't decompose below 650 °C. Most of the processes that grew the metal burn the ligands of Ru, Rh or Ir, and none confirms the model's growth from a chloride, or of a silicide or an aluminide. The model also missed our pass mark on published processes for Co, Cu, Ni, Pt, W and four nitrides, with no silicide or aluminide among them. They were listed beforehand, but the model was then changed after runs on closely related cycles, and a few weren't calculated. In rev-vdW-DF2 it grew the metal in 13 of 15 that did (7 if every adsorbate crowds every other, and 4 in RPBE), though two of those were only a Cu precursor's own decomposition. The count stayed at 13 until more of nitrogen's steps were added, which made it 14, but that came after these results had been seen, so the gain is no test. It grew the metal in just 2 of 12 more that had been set aside as poorer tests. It grew a conducting nitride in 2 of 10 that did, and only from 450 °C. Of 28 that gave an oxide, another nitride or nothing, it wrongly grew the conductor in 11 (4 with that crowding), and nothing in 14. With O₂ or O₃ as the only co-reactant, all 12 processes of Co, Cu, Ni and W really gave oxides, but it gave the metal in 7. It was off by a mean 122 K (23% of the absolute temperature; +89 K with its sign) in 11 lowest reported temperatures of growth, most of all on the nitrides, against 79 K for guessing their median. In 11 temperatures of decomposition, many only bounds and none on Cu or Ni, it was off by 264 K (51%; +264 K), or 135 K (26%; +84 K) with graphite, against 66 K. Those figures count as 650 °C the 2 that didn't grow below that, and the 7 that didn't decompose (1 with graphite)."], "members": [{"member": "RuAl(100)", "note": "None up to 923 K in RPBE. Its outcome depends on steps whose tops weren't found. Any metal from the precursor by itself grows at this compound face's rates, though it would soon cover the face, so such growth may be false. As the precursor lands, a ligand already lets go of much of its hold on the metal, so its binding includes that, and its first barriers aren't those of the whole molecule. Whether a search finds such a form is partly chance, and can make similar precursors' binding differ by over 2 eV. The precursor's carbon has no sink in the model's main runs, so any that stays shuts the face, and limits the growth by assumption. A lack of deposition by the precursor alone, or a window's upper end, is therefore no sign that it's stable. In the other limit, if its carbon can also become graphite with no barrier, which may be too easy, the precursor alone first goes on depositing at 400 °C in rev-vdW-DF2. Only bare C atoms and chains become graphite, so any other fragments can jam the face, and delay that by over 100 K.", "rev-vdW-DF2": 523.0, "r²SCAN+rVV10": 573.0, "optB88-vdW": 548.0}, {"member": "RuAl(110)", "note": "Perhaps lower in rev-vdW-DF2, r²SCAN+rVV10, optB88-vdW and RPBE. As the precursor lands, a ligand already lets go of much of its hold on the metal, so its binding includes that, and its first barriers aren't those of the whole molecule. Whether a search finds such a form is partly chance, and can make similar precursors' binding differ by over 2 eV. The precursor's carbon has no sink in the model's main runs, so any that stays shuts the face, and limits the growth by assumption. A lack of deposition by the precursor alone, or a window's upper end, is therefore no sign that it's stable. In the other limit, if its carbon can also become graphite with no barrier, which may be too easy, the precursor alone first goes on depositing at 200 °C in rev-vdW-DF2. Only bare C atoms and chains become graphite, so any other fragments can jam the face, and delay that by over 100 K.", "rev-vdW-DF2": 323.0, "r²SCAN+rVV10": 323.0, "optB88-vdW": 323.0, "RPBE": 323.0}], "agreement": {"margin": 25.0, "all methods but RPBE": {"on_each_member's_sign": {"agree": 2, "disagree": 0}, "on_each_pair's_order": {"agree": 1, "disagree": 0}}, "all methods": {"on_each_member's_sign": {"agree": 2, "disagree": 0}, "on_each_pair's_order": {"agree": 1, "disagree": 0}}, "r²SCAN+rVV10 against rev-vdW-DF2": {"on_each_member's_sign": {"agree": 2, "disagree": 0}, "on_each_pair's_order": {"agree": 1, "disagree": 0}, "mean_difference": 25.0, "mean_absolute_difference_as_percent_of_the_mean_size": 5.9, "mean_absolute_difference_in_changes_between_members_as_percent_of_their_mean_size": 25.0}, "optB88-vdW against rev-vdW-DF2": {"on_each_member's_sign": {"agree": 2, "disagree": 0}, "on_each_pair's_order": {"agree": 1, "disagree": 0}, "mean_difference": 12.5, "mean_absolute_difference_as_percent_of_the_mean_size": 3.0, "mean_absolute_difference_in_changes_between_members_as_percent_of_their_mean_size": 12.5}}}, {"quantity": "the lowest temperature at which the precursor by itself goes on depositing if its carbon can also become graphite with no barrier, in K", "methods_and_checks": ["Our own mean-field simulations of thermal ALD on one face of the film, every 25 °C from 50 to 650 °C, with rate constants from plane-wave DFT: rev-vdW-DF2's structures and vibrations, and each functional's single points. Doses are 10 Pa of the precursor for 2 s and 100 Pa of each co-reactant for 10 s. optB88-vdW is close kin to rev-vdW-DF2, and RPBE has no dispersion, which can give a molecule a false barrier to landing. The model has only the film's own surface and buries free carbon only where a quantity says so, so it can miss the decomposition that ends a real window. It assumes that by-products never return, so that an uphill cycle can run, that a dose of Si or B limits itself, and that just one layer of a compound film can react in a cycle, and mixes freely. It also assumes that H and a co-reactant's own species don't crowd the precursor's, though in DFT's layers they do. Many windows rest on that, so a note gives rev-vdW-DF2's value with shared crowding where it differs. Each cycle has its own list of steps, whose choice can change a carbon-bearing precursor's growth hundreds of times, and decide whether there is any. A full layer can jam, since a step's products need their whole size in it, which can give a false lack of growth. Growth can be very sensitive to those sizes: making one residue 7% smaller cut one cycle's a hundredfold, and giving fragments that differ only in H their own sizes, in place of one, moved some onsets by over 200 K, in several functionals alike. Growth counts as the film's where it's near its composition, the precursor doesn't go on depositing with its residues, and no one foreign solid stays favoured, with over one atom a nm² of its foreign elements on the face, through all the doses (in unlimited growth, the precursor's) of the last cycle, or of most of the last ones where they swing. One usually is after some dose, so a real film may be impure. Growth doesn't count as self-limited where a longer dose of the precursor, or of a co-reactant with Al or Zn, was found to raise the deposit steeply, to several layers. All four functionals put every checked deposition from a halide, a carbonyl or RuO4 too far uphill, by about half of its enthalpy's mean size, so a lack of growth, or etching, may be false even where they agree. This model missed our pass mark against published processes (70% of each outcome right, and temperatures within 50 K, better than guessing their median and 75% in order). So did an earlier version, whose cases guided its changes. It ran at its own doses, on flat faces, and is fitted to no case, but wasn't built blind to any. Growth counted, self-limited or not, at any temperature that the paper tried, unless one foreign solid stayed favoured. The figures are rev-vdW-DF2's. Its new cases are too few for a pass. Of 6 processes that grew the metal, it grew it in 3, but all of those are just old cases with one more dose. In 6 that grew an oxide or a nitride, it grew no metal, but nothing else either. For 7 precursors, its temperatures of decomposition were a mean 219 K from the published ones (42% of the absolute temperature; +162 K with its sign), or 120 K (23%; +40 K) if their carbon can become graphite, against 85 K for guessing their median. Many of the published ones are only upper bounds, and one is disputed. On the old cases, which are no test of the changes, it grew the metal in 19 of the 24 that did (RPBE in 4, and rev-vdW-DF2 in 2 if every adsorbate crowds every other), and wrongly in 3 of the 11 that didn't. It was off by 78 K (16%; +58 K) in 18 lowest reported temperatures of growth, against 47 K for guessing, and by 267 K (50%; +255 K) in 8 of decomposition, or 126 K (24%; +37 K) with graphite, against 86 K. Temperatures outside 50 to 650 °C count as those ends, and without graphite 9 of the 15 precursors didn't decompose below 650 °C. Most of the processes that grew the metal burn the ligands of Ru, Rh or Ir, and none confirms the model's growth from a chloride, or of a silicide or an aluminide. The model also missed our pass mark on published processes for Co, Cu, Ni, Pt, W and four nitrides, with no silicide or aluminide among them. They were listed beforehand, but the model was then changed after runs on closely related cycles, and a few weren't calculated. In rev-vdW-DF2 it grew the metal in 13 of 15 that did (7 if every adsorbate crowds every other, and 4 in RPBE), though two of those were only a Cu precursor's own decomposition. The count stayed at 13 until more of nitrogen's steps were added, which made it 14, but that came after these results had been seen, so the gain is no test. It grew the metal in just 2 of 12 more that had been set aside as poorer tests. It grew a conducting nitride in 2 of 10 that did, and only from 450 °C. Of 28 that gave an oxide, another nitride or nothing, it wrongly grew the conductor in 11 (4 with that crowding), and nothing in 14. With O₂ or O₃ as the only co-reactant, all 12 processes of Co, Cu, Ni and W really gave oxides, but it gave the metal in 7. It was off by a mean 122 K (23% of the absolute temperature; +89 K with its sign) in 11 lowest reported temperatures of growth, most of all on the nitrides, against 79 K for guessing their median. In 11 temperatures of decomposition, many only bounds and none on Cu or Ni, it was off by 264 K (51%; +264 K), or 135 K (26%; +84 K) with graphite, against 66 K. Those figures count as 650 °C the 2 that didn't grow below that, and the 7 that didn't decompose (1 with graphite)."], "members": [{"member": "RuAl(100)", "note": "No temperature can be given in RPBE. Its outcome depends on steps whose tops weren't found. Any metal from the precursor by itself grows at this compound face's rates, though it would soon cover the face, so such growth may be false. As the precursor lands, a ligand already lets go of much of its hold on the metal, so its binding includes that, and its first barriers aren't those of the whole molecule. Whether a search finds such a form is partly chance, and can make similar precursors' binding differ by over 2 eV. The precursor's carbon has no sink in the model's main runs, so any that stays shuts the face, and limits the growth by assumption. A lack of deposition by the precursor alone, or a window's upper end, is therefore no sign that it's stable. In the other limit, if its carbon can also become graphite with no barrier, which may be too easy, the precursor alone first goes on depositing at 400 °C in rev-vdW-DF2. Only bare C atoms and chains become graphite, so any other fragments can jam the face, and delay that by over 100 K.", "rev-vdW-DF2": 673.0, "r²SCAN+rVV10": 723.0, "optB88-vdW": 698.0}, {"member": "RuAl(110)", "note": "No temperature can be given in RPBE. As the precursor lands, a ligand already lets go of much of its hold on the metal, so its binding includes that, and its first barriers aren't those of the whole molecule. Whether a search finds such a form is partly chance, and can make similar precursors' binding differ by over 2 eV. The precursor's carbon has no sink in the model's main runs, so any that stays shuts the face, and limits the growth by assumption. A lack of deposition by the precursor alone, or a window's upper end, is therefore no sign that it's stable. In the other limit, if its carbon can also become graphite with no barrier, which may be too easy, the precursor alone first goes on depositing at 200 °C in rev-vdW-DF2. Only bare C atoms and chains become graphite, so any other fragments can jam the face, and delay that by over 100 K.", "rev-vdW-DF2": 473.0, "r²SCAN+rVV10": 498.0, "optB88-vdW": 473.0}], "agreement": {"margin": 25.0, "all methods": {"on_each_member's_sign": {"agree": 2, "disagree": 0}, "on_each_pair's_order": {"agree": 1, "disagree": 0}}, "r²SCAN+rVV10 against rev-vdW-DF2": {"on_each_member's_sign": {"agree": 2, "disagree": 0}, "on_each_pair's_order": {"agree": 1, "disagree": 0}, "mean_difference": 37.5, "mean_absolute_difference_as_percent_of_the_mean_size": 6.5, "mean_absolute_difference_in_changes_between_members_as_percent_of_their_mean_size": 12.5}, "optB88-vdW against rev-vdW-DF2": {"on_each_member's_sign": {"agree": 2, "disagree": 0}, "on_each_pair's_order": {"agree": 1, "disagree": 0}, "mean_difference": 12.5, "mean_absolute_difference_as_percent_of_the_mean_size": 2.2, "mean_absolute_difference_in_changes_between_members_as_percent_of_their_mean_size": 12.5}}}, {"quantity": "the width of the film's window of self-limited growth up to 400 °C, in K (25 for each temperature in it)", "methods_and_checks": ["Our own mean-field simulations of thermal ALD on one face of the film, every 25 °C from 50 to 650 °C, with rate constants from plane-wave DFT: rev-vdW-DF2's structures and vibrations, and each functional's single points. Doses are 10 Pa of the precursor for 2 s and 100 Pa of each co-reactant for 10 s. optB88-vdW is close kin to rev-vdW-DF2, and RPBE has no dispersion, which can give a molecule a false barrier to landing. The model has only the film's own surface and buries free carbon only where a quantity says so, so it can miss the decomposition that ends a real window. It assumes that by-products never return, so that an uphill cycle can run, that a dose of Si or B limits itself, and that just one layer of a compound film can react in a cycle, and mixes freely. It also assumes that H and a co-reactant's own species don't crowd the precursor's, though in DFT's layers they do. Many windows rest on that, so a note gives rev-vdW-DF2's value with shared crowding where it differs. Each cycle has its own list of steps, whose choice can change a carbon-bearing precursor's growth hundreds of times, and decide whether there is any. A full layer can jam, since a step's products need their whole size in it, which can give a false lack of growth. Growth can be very sensitive to those sizes: making one residue 7% smaller cut one cycle's a hundredfold, and giving fragments that differ only in H their own sizes, in place of one, moved some onsets by over 200 K, in several functionals alike. Growth counts as the film's where it's near its composition, the precursor doesn't go on depositing with its residues, and no one foreign solid stays favoured, with over one atom a nm² of its foreign elements on the face, through all the doses (in unlimited growth, the precursor's) of the last cycle, or of most of the last ones where they swing. One usually is after some dose, so a real film may be impure. Growth doesn't count as self-limited where a longer dose of the precursor, or of a co-reactant with Al or Zn, was found to raise the deposit steeply, to several layers. All four functionals put every checked deposition from a halide, a carbonyl or RuO4 too far uphill, by about half of its enthalpy's mean size, so a lack of growth, or etching, may be false even where they agree. This model missed our pass mark against published processes (70% of each outcome right, and temperatures within 50 K, better than guessing their median and 75% in order). So did an earlier version, whose cases guided its changes. It ran at its own doses, on flat faces, and is fitted to no case, but wasn't built blind to any. Growth counted, self-limited or not, at any temperature that the paper tried, unless one foreign solid stayed favoured. The figures are rev-vdW-DF2's. Its new cases are too few for a pass. Of 6 processes that grew the metal, it grew it in 3, but all of those are just old cases with one more dose. In 6 that grew an oxide or a nitride, it grew no metal, but nothing else either. For 7 precursors, its temperatures of decomposition were a mean 219 K from the published ones (42% of the absolute temperature; +162 K with its sign), or 120 K (23%; +40 K) if their carbon can become graphite, against 85 K for guessing their median. Many of the published ones are only upper bounds, and one is disputed. On the old cases, which are no test of the changes, it grew the metal in 19 of the 24 that did (RPBE in 4, and rev-vdW-DF2 in 2 if every adsorbate crowds every other), and wrongly in 3 of the 11 that didn't. It was off by 78 K (16%; +58 K) in 18 lowest reported temperatures of growth, against 47 K for guessing, and by 267 K (50%; +255 K) in 8 of decomposition, or 126 K (24%; +37 K) with graphite, against 86 K. Temperatures outside 50 to 650 °C count as those ends, and without graphite 9 of the 15 precursors didn't decompose below 650 °C. Most of the processes that grew the metal burn the ligands of Ru, Rh or Ir, and none confirms the model's growth from a chloride, or of a silicide or an aluminide. The model also missed our pass mark on published processes for Co, Cu, Ni, Pt, W and four nitrides, with no silicide or aluminide among them. They were listed beforehand, but the model was then changed after runs on closely related cycles, and a few weren't calculated. In rev-vdW-DF2 it grew the metal in 13 of 15 that did (7 if every adsorbate crowds every other, and 4 in RPBE), though two of those were only a Cu precursor's own decomposition. The count stayed at 13 until more of nitrogen's steps were added, which made it 14, but that came after these results had been seen, so the gain is no test. It grew the metal in just 2 of 12 more that had been set aside as poorer tests. It grew a conducting nitride in 2 of 10 that did, and only from 450 °C. Of 28 that gave an oxide, another nitride or nothing, it wrongly grew the conductor in 11 (4 with that crowding), and nothing in 14. With O₂ or O₃ as the only co-reactant, all 12 processes of Co, Cu, Ni and W really gave oxides, but it gave the metal in 7. It was off by a mean 122 K (23% of the absolute temperature; +89 K with its sign) in 11 lowest reported temperatures of growth, most of all on the nitrides, against 79 K for guessing their median. In 11 temperatures of decomposition, many only bounds and none on Cu or Ni, it was off by 264 K (51%; +264 K), or 135 K (26%; +84 K) with graphite, against 66 K. Those figures count as 650 °C the 2 that didn't grow below that, and the 7 that didn't decompose (1 with graphite)."], "members": [{"member": "RuAl(100)", "note": "Its outcome depends on steps whose tops weren't found. Any metal from the precursor by itself grows at this compound face's rates, though it would soon cover the face, so such growth may be false. As the precursor lands, a ligand already lets go of much of its hold on the metal, so its binding includes that, and its first barriers aren't those of the whole molecule. Whether a search finds such a form is partly chance, and can make similar precursors' binding differ by over 2 eV. The precursor's carbon has no sink in the model's main runs, so any that stays shuts the face, and limits the growth by assumption. A lack of deposition by the precursor alone, or a window's upper end, is therefore no sign that it's stable. In the other limit, if its carbon can also become graphite with no barrier, which may be too easy, the precursor alone first goes on depositing at 400 °C in rev-vdW-DF2. Only bare C atoms and chains become graphite, so any other fragments can jam the face, and delay that by over 100 K.", "rev-vdW-DF2": 0.0, "r²SCAN+rVV10": 0.0, "optB88-vdW": 0.0, "RPBE": 0.0}, {"member": "RuAl(110)", "note": "With shared crowding, 125 K. As the precursor lands, a ligand already lets go of much of its hold on the metal, so its binding includes that, and its first barriers aren't those of the whole molecule. Whether a search finds such a form is partly chance, and can make similar precursors' binding differ by over 2 eV. The precursor's carbon has no sink in the model's main runs, so any that stays shuts the face, and limits the growth by assumption. A lack of deposition by the precursor alone, or a window's upper end, is therefore no sign that it's stable. In the other limit, if its carbon can also become graphite with no barrier, which may be too easy, the precursor alone first goes on depositing at 200 °C in rev-vdW-DF2. Only bare C atoms and chains become graphite, so any other fragments can jam the face, and delay that by over 100 K. In rev-vdW-DF2 at 350 to 375 °C a dose converts or removes nearly all of the main solid in the one layer within reach, so with a deeper reach it might go on.", "rev-vdW-DF2": 0.0, "r²SCAN+rVV10": 0.0, "optB88-vdW": 0.0, "RPBE": 0.0}], "agreement": {"margin": 25.0, "all methods but RPBE": {"on_each_member's_sign": {"agree": 0, "disagree": 0, "too_close_to_tell": 2}, "on_each_pair's_order": {"agree": 0, "disagree": 0, "too_close_to_tell": 1}}, "all methods": {"on_each_member's_sign": {"agree": 0, "disagree": 0, "too_close_to_tell": 2}, "on_each_pair's_order": {"agree": 0, "disagree": 0, "too_close_to_tell": 1}}, "r²SCAN+rVV10 against rev-vdW-DF2": {"on_each_member's_sign": {"agree": 0, "disagree": 0, "too_close_to_tell": 2}, "on_each_pair's_order": {"agree": 0, "disagree": 0, "too_close_to_tell": 1}, "mean_difference": 0.0, "mean_absolute_difference_as_percent_of_the_mean_size": null, "mean_absolute_difference_in_changes_between_members_as_percent_of_their_mean_size": null}, "optB88-vdW against rev-vdW-DF2": {"on_each_member's_sign": {"agree": 0, "disagree": 0, "too_close_to_tell": 2}, "on_each_pair's_order": {"agree": 0, "disagree": 0, "too_close_to_tell": 1}, "mean_difference": 0.0, "mean_absolute_difference_as_percent_of_the_mean_size": null, "mean_absolute_difference_in_changes_between_members_as_percent_of_their_mean_size": null}, "RPBE against rev-vdW-DF2": {"on_each_member's_sign": {"agree": 0, "disagree": 0, "too_close_to_tell": 2}, "on_each_pair's_order": {"agree": 0, "disagree": 0, "too_close_to_tell": 1}, "mean_difference": 0.0, "mean_absolute_difference_as_percent_of_the_mean_size": null, "mean_absolute_difference_in_changes_between_members_as_percent_of_their_mean_size": null}}}]}